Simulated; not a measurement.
{"formula": "Sr3WO5Cl2", "space_group": "Cmcm", "property": "effective masses", "method": {"name": "r²SCAN without spin–orbit coupling or phonons, as the bare bands' conductivity masses, averaged over each edge's carriers at 300 K", "program": "The DFT code and BoltzTraP2 26.3.1", "known_error": "In our tests against HSE06 with spin–orbit coupling, r²SCAN's mean masses were 8% off for the electrons of 12 semiconductors and 13% off for the holes of nine, which were mostly too light."}, "notes": ["A carrier's mass is the harmonic mean over directions.", "The distance to the next band is the least at one k-point, among the states within 0.1 eV of the edge.", "Values are capped at 50 mₑ. A heavier mass is only rough, and the interpolation's noise can make it far too light.", "Coordinates of k are in the reciprocal axes of the conventional cell.", "The remaining notes are on the crystal's structure and ground state.", "In a wide-gap oxide of Ti, V, Nb, Ta, Mo or W, the gap in r²SCAN is typically 0 to 15% below the measured edge of absorption, by our tests."], "structure": {"cell": {"a": 5.631, "b": 12.945, "c": 11.17}, "sites": [["Sr", "4c", 0, 0.0924, 0.25], ["Sr", "8f", 0, 0.3429, 0.0412], ["W", "4c", 0, 0.755, 0.25], ["O", "4c", 0, 0.8892, 0.25], ["O", "16h", 0.2299, 0.2829, 0.6336], ["Cl", "4a", 0, 0, 0], ["Cl", "4c", 0, 0.4979, 0.25]], "relaxed_in": "r²SCAN", "starting_structure": "a guess, made by putting other elements into another crystal's structure, and relaxing or resizing it with learned potentials"}, "values": {"electron_mass_mₑ": 2.8, "electron_masses_by_direction_mₑ": {"along a": 1.4, "along c": 2.7, "along b": "over 50"}, "electron_density_of_states_mass_mₑ": 4.7, "effective_density_of_conduction_states_at_300_K_per_cm3": 2.6e+20, "conduction_bottom_at": "near k = (0, 0.39, 0)", "distance_to_the_next_conduction_band_eV": 0.02, "hole_mass_mₑ": 2.1, "hole_masses_by_direction_mₑ": {"along a": 1.1, "along c": 1.9, "along b": "over 50"}, "hole_density_of_states_mass_mₑ": 4.3, "effective_density_of_valence_states_at_300_K_per_cm3": 2.2e+20, "valence_top_at": "Γ", "distance_to_the_next_valence_band_eV": 0.13}, "ground_state": {"method": "r²SCAN", "program": "dft", "energy_above_hull_meV_per_atom": 0, "magnetic_order": "none"}, "notes_on_the_results": {"notes": ["The conduction band comes within 0.02 eV of its bottom at Γ too.", "Electrons, whose edge lies at a point near k = (0, 0.39, 0): 1.41 mₑ along a, 2.68 along c and 150 along b, with a harmonic mean of 2.76. Their band comes within 0.02 eV of that edge at Γ, where the gap counts as direct. Their density-of-states mass, with all bands and valleys, is 4.73 mₑ. At the edge's own wavevector, the next band lies 0.20 eV higher. Among the states within 0.1 eV of the edge, that vertical distance falls to about 0.02 eV.", "Holes, whose edge lies at Γ: 1.15 mₑ along a, 1.88 along c and over 1100 along b, with a harmonic mean of 2.14. Their density-of-states mass, with all bands and valleys, is 4.30 mₑ. At the edge's own wavevector, the next band lies 0.37 eV lower. Among the states within 0.1 eV of the edge, that vertical distance falls to about 0.13 eV."]}, "run_times": {"this_property": ["r²SCAN single point with band energies, 6 runs (22 atoms, 24 k-points): from 15 s (bands at 65 k-points) to 57 s (bands at 320 k-points) on 16 vCPUs (Intel Xeon), summing to 3.4 min.", "r²SCAN single point with band energies (22 atoms, 24 k-points, bands at 2 k-points): 23 s on 4 vCPUs (Intel Xeon).", "BoltzTraP2, band interpolation and Boltzmann transport (22 atoms, 6 bands, 467 irreducible k-points): 9 s on 4 vCPUs (Intel Xeon).", "Together these used 56 vCPU-minutes."]}}